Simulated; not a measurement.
{"property": "binding of a point defect to a dislocation", "host": "Pt", "host_structure": "fcc", "dislocation": "1/2⟨110⟩ 60° dislocation", "burgers_vector": "1/2⟨110⟩, 2.77 Å long", "line": "⟨110⟩", "glide_plane": "{111}", "defect": "P in place of Pt", "series": ["Substitutes for Pt, and its vacancy, at the 1/2⟨110⟩ 60° dislocation in Pt, by defect", "P in place of Pt at the dislocations of Pt, by dislocation", "Substitutional P at the 1/2⟨110⟩ 60° dislocation in fcc elements, by host"], "definition": "The defect's energy in the perfect crystal less that at its best place found at the core, each over the same cell without it, so that a positive value means attraction. The defect is defined by the atoms added and removed, and may take any shape.", "cell": "A periodic cell of 630 atoms, 8.3 Å long along the line, has two straight dislocations of opposite sign. Each lies 22 Å from the nearest other, and the cell was strained to cancel its mean normal stresses across the line, which leaves shear stresses of up to 0.9 GPa. Like dislocations repeat every 42 Å on a glide plane, which makes a split or spread core narrower than a lone one. One dislocation takes the defect.", "method": "Plane-wave PAW DFT in our DFT code, at 0 K, with no vibrations or spin–orbit coupling. Every run has a cutoff of 330 eV (the middle of its fade, and below the program's default for many elements), with our DFT code's larger frozen core for Pt, and Gaussian smearing of 0.25 eV. PBEsol relaxed the structures, at its own lattice. The values in r²SCAN and RPBE are single points on those, scaled to each one's own volume. Each supercell's energy follows our DFT code's search for lower electronic states, magnetic ones included. The reference is a perfect supercell of 243 atoms with the same length along the line. Forces are under 0.02 eV/Å, with the atoms over 11 Å across the line from the defect held, on a 1×1×2 k-mesh that is shifted by a quarter step. Half-shifted meshes of 2×2×8 and 3×3×8 in the two cells, run from the same moments with no new search, change PBEsol's binding by -0.05 eV, which is added to each method's value. They also decide between places within 0.08 eV.", "search": "At the core the learned potential PET-MAD made 37 relaxations, from unlike sites and from random leaps. DFT relaxed 5 structures: the lowest of those and some sites picked for their strain or bonding. The perfect crystal was searched likewise, with 3 in DFT.", "known_errors": "This kind of calculation narrowly missed its check against measurements. r²SCAN gave 9 of 13 bindings within a factor of 1.5 (median error 18%), while H in Al, N in Fe, O in Ta and Ag in Al were 36 to 70% too weak. Differences between like cases had 13 of 16 signs right, but a median error of 53%, where 50% was allowed. That covers only the hosts Al, Fe, Ni, Cu, Ag, Ta and W. In a test with embedded-atom potentials, this cell bound a vacancy 15% more strongly in Al and 26% more strongly in Cu than a cell over twice as wide. In 5 DFT repeats, a line at least half as long again changed the binding by 0.015 eV (3%) on average. In 11 random cases, a search twice as wide and from another seed changed none by over 0.03 eV (3%). On nine bindings in Al, Cu, Mo and W, eight of them in smaller cells, r²SCAN in VASP differed by 0.012 eV (2%) on average, and by at most 0.035 eV (9%). On 27 in Al, Nb and Ta it differed by 0.029 eV (4%) on average, and most for Fe, whose moments differed too: by 0.12 eV (14%) in Ta, and by 0.23 eV in Nb, where our DFT code found no binding. In 58 tests of r²SCAN, PBEsol and RPBE on small cells, these settings gave forces within 0.5% of those at 600 eV with the default cores.", "binding_energy_eV": {"PBEsol": 1.51, "r²SCAN": 1.8, "RPBE": 1.51}, "agreement": "All find attraction. They span 0.29 eV, or 18% of their mean size.", "by_place": {"about": "PBEsol's binding at each unlike place that it relaxed, on the relaxations' mesh, plus the finer meshes' change of the best place's binding. So the other rows can be 0.1 eV off.", "columns": ["x from the core's middle (Å)", "y", "the clean site's volume (% over the crystal's)", "nearest atoms", "binding (eV)"], "rows": [[1.3, 2.2, 7.7, "5 Pt at 2.24–2.36 Å", 1.51], [0.0, 2.0, 7.7, "6 Pt at 2.30–2.40 Å", 1.32], [2.8, -0.4, -0.4, "6 Pt at 2.33–2.41 Å", 0.88], [-2.4, 0.5, -1.8, "7 Pt at 2.29–2.56 Å", 0.86], [-7.6, -11.5, -0.2, "7 Pt at 2.33–2.88 Å", 0.02, "between the dislocations"]]}, "structures_in_PBEsol": {"about": "Of the main states. Atoms are given in Å from the guest, with z along the line, and at the core y normal to {111}. The crystal's nearest neighbours are 2.77 Å apart. A Löwdin charge depends on its basis, and suits only a comparison of the two places.", "clean_core": {"atoms_unlike_the_crystal's_by_common_neighbour_analysis_in_2.77_ang_of_line": {"hcp": 4, "other": 3}}, "at_the_core": {"ang_from_the_core's_middle": 2.6, "side": "away from the extra half-plane (stretched)", "clean_site's_Voronoi_volume_percent_over_the_crystal's": 7.7, "nearest_atoms": "5 Pt at 2.24–2.36 Å", "ang_off_its_site": 0.62, "host_atoms_that_moved_over_0.3_bonds": 1, "Lowdin_charge_e": 0.08, "moment_added_to_the_cell_muB": 0.0, "atoms": ["P 0.00 0.00 0.00", "Pt -1.01 -1.53 1.30", "Pt -0.50 -0.36 -2.20", "Pt 1.13 1.79 0.96", "Pt 2.30 -0.30 -0.33", "Pt -1.43 1.74 -0.71", "Pt 1.18 -2.67 0.05", "Pt 1.24 1.88 -1.87", "Pt -1.47 1.75 2.04", "Pt -1.06 -2.73 -1.21", "Pt 2.38 -0.26 2.46", "Pt -0.21 -0.24 3.44", "Pt -3.31 -0.34 -1.09", "Pt -3.36 -0.32 1.71", "Pt 2.32 -0.27 -3.10", "Pt 1.10 -2.58 2.75", "Pt 1.17 -2.61 -2.73", "Pt 0.25 4.01 -0.52"]}, "in_the_perfect_crystal": {"nearest_atoms": "6 Pt at 2.33–2.58 Å", "ang_off_its_site": 0.58, "host_atoms_that_moved_over_0.3_bonds": 0, "Lowdin_charge_e": -0.09, "moment_added_to_the_cell_muB": 0.0, "atoms": ["P 0.00 0.00 0.00", "Pt 0.11 0.14 2.32", "Pt -2.27 0.14 0.84", "Pt 0.92 -2.11 0.84", "Pt -0.64 2.35 0.79", "Pt -1.44 -2.06 -0.55", "Pt 2.45 0.17 0.79", "Pt -2.26 0.17 -1.92", "Pt 0.94 -2.09 -1.92", "Pt 1.72 2.41 -0.58", "Pt -0.68 2.41 -1.94", "Pt 2.51 0.15 -1.94", "Pt 0.13 0.16 -3.22", "Pt -1.49 -2.13 2.25", "Pt 1.73 2.42 2.22", "Pt -3.07 2.42 -0.56", "Pt 3.32 -2.10 -0.55"]}}, "run_times": ["PBEsol relaxation of the host alone in the dipole's cell, with a search for lower electronic states, in our DFT code (630 atoms): 167 s on one H200.", "a search of a defect's sites and shapes, with the learned potential PET-MAD, 2 runs (243 to 630 atoms): 228 to 429 s each on 16 vCPUs (AMD EPYC, Intel Xeon).", "PBEsol relaxation of the defect in the dipole's cell, with a search for lower electronic states, in our DFT code, 5 runs (630 atoms): 157 to 167 s each on one H100.", "PBEsol relaxation of the host after the guest has left, in the dipole's cell, with a search for lower electronic states, in our DFT code (630 atoms): 185 s on one H100.", "PBEsol single point of the host alone in the dipole's cell, on a finer mesh, in our DFT code (630 atoms): 90 s on one H200.", "PBEsol single point of the defect in the dipole's cell, on a finer mesh, in our DFT code (630 atoms): 164 s on one H100.", "r²SCAN single point of the defect in the dipole's cell, with a search for lower electronic states, in our DFT code (630 atoms): 266 s on one H100.", "r²SCAN single point of the host alone in the dipole's cell, with a search for lower electronic states, in our DFT code (630 atoms): 267 s on one H100.", "RPBE single point of the defect in the dipole's cell, with a search for lower electronic states, in our DFT code (630 atoms): 140 s on one H100.", "RPBE single point of the host alone in the dipole's cell, with a search for lower electronic states, in our DFT code (630 atoms): 136 s on one H100.", "PBEsol relaxation of the host alone in the perfect supercell, with a search for lower electronic states, in our DFT code (243 atoms): 576 s on 16 vCPUs (AMD EPYC).", "PBEsol relaxation of the defect in the perfect supercell, with a search for lower electronic states, in our DFT code, 3 runs (243 atoms): 28 s each on one H100.", "PBEsol single point of the host alone in the perfect supercell, on a finer mesh, in our DFT code (243 atoms): 25 s on one H200.", "PBEsol single point of the defect in the perfect supercell, on a finer mesh, in our DFT code (243 atoms): 27 s on one H100.", "r²SCAN single point of the defect in the perfect supercell, with a search for lower electronic states, in our DFT code (243 atoms): 40 s on one H100.", "r²SCAN single point of the host alone in the perfect supercell, with a search for lower electronic states, in our DFT code (243 atoms): 1,167 s on 16 vCPUs (AMD EPYC).", "RPBE single point of the defect in the perfect supercell, with a search for lower electronic states, in our DFT code (243 atoms): 23 s on one H100.", "RPBE single point of the host alone in the perfect supercell, with a search for lower electronic states, in our DFT code (243 atoms): 668 s on 16 vCPUs (AMD EPYC)."]}